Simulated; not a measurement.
{"film": "amorphous In–Ga–Zn oxide (In:Ga:Zn = 1:2:1)", "defect": "an oxygen vacancy", "series": "Oxygen vacancies in amorphous In–Ga–Zn oxide (In:Ga:Zn = 1:2:1), from site to site", "method": "Plane-wave PAW DFT in our DFT code, at the one k-point (¼, ¼, ¼) and at the film's own fixed lattice. r²SCAN found the structures, with the middle of a smooth cutoff at 330 eV in the searches and then at 540 eV. HSE06, DD-PBE0 and HISS are single points at those structures, at 510 eV. DD-PBE0 has 1/ε∞ = 0.287 of exact exchange, by the film's calculated ε∞, and HISS is a double range-separated hybrid. An even number of electrons was relaxed without spin, and then tested for a lower magnetic state in r²SCAN, but in the hybrids only at saddles with a narrow gap. \"HSE06, relaxed\" is no single point, but has each structure converged again in HSE06. At each charge DFT relaxed starting structures about the site, and for a full shell that stayed there a learned potential proposed more. The lowest form at the site was taken, which needn't be the lowest in the cell. Where hops were searched, it then settled, step by step, into any lower minimum that it reaches with its electrons kept, either over less than 0.2 eV or, if that minimum is no hop away, by a way no higher than its lowest hop. Values are for the settled form unless they say otherwise. A vacancy lies at that O site of the perfect film which is left over when all O are matched to those by the least movement, so it can move while trapped electrons stay on some of the same metals. An ionised one often settles at another site, and its main level then includes that move. Annealing, which wasn't done, would let an ionised one find lower sites and the glass close up further about it, and so raise its levels. A hop moves an O or H by over 1.5 Å to another site, or changes what an H is bonded to. It keeps any trapped electrons at every minimum and saddle on its way, and in r²SCAN has a barrier back of at least 0.15 eV. Its barrier is r²SCAN's highest saddle over the start, with no zero-point energy or correction for images. Where it has several, those within 0.1 eV of that one were tested too, and some lower ones, as where its prefactor is large. Its rate adds the waiting time over any of them that lengthens the wait by a quarter or more in some method. An untested one may still be the slowest. A rate is along that one way, and counts no time in any minimum but the start. A hop's end may fall further. A single hop may be undone, so these aren't the activation energies of diffusion. Climbing-image nudged elastic bands (NEBs) ran towards the likeliest neighbouring minima. A saddle was sought at each hump, and any that converged was relaxed down both sides, until saddles, or NEBs with no hump, joined the two ends, or a few rounds had run. The lowest hops found are given, with each sort of end in turn. Rates are from harmonic transition-state theory with quantum modes and no thermal expansion, times Skodje and Truhlar's tunnelling factor for a parabolic barrier. A prefactor is one saddle's rate divided by exp(−barrier/kT), so it includes the zero-point energy, which the barrier leaves out. Every method's rate has r²SCAN's prefactor, in which any other mode within 15 cm⁻¹ of zero counts as 15. The modes are the whole cell's, at the lower cutoff. Structures and charges are r²SCAN's. In, Ga and Zn count as bonded to O within 2.65, 2.35 and 2.5 Å, and to H within 2.45, 2.2 and 2.25. A bond to O is broken or made if it passes that by 0.15 Å on both sides. Coordinates are in Å from the O, the vacant site, the H or the middle of two H.", "film's_making": "The film is modelled by 8 cubic, periodic and stoichiometric cells of 171 atoms, with no surface and no hydrogen of their own. A learned potential cooled each from a melt, at 10 K/ps from 1,900 to 700 K, at no pressure. r²SCAN relaxed the cells to zero pressure, though a cube keeps a shear stress of about 1 GPa, and aged them: it put a vacancy (neutral, and +2) or a proton at each O, or a hydride beside each metal atom, relaxed, undid that and relaxed again, and kept any form that was over 0.04 eV lower with no O–O or metal–metal bond. A wider search can still find lower ones. A sputtered or ALD film isn't made so, and its structure may differ.", "known_errors": "At 34 sites r²SCAN's search was repeated with twice the effort and another seed. Of their 50 lowest barriers, 37 stayed within 0.05 eV. The rest moved by a median of 24%, and three several-fold, mostly as the defect began in another form. At the full cutoff and with opposite finite differences, 12 hops' r²SCAN prefactors moved by 0.08 of a decade (root mean square; 20%), but the harmonic approximation itself wasn't tested. Converged again in cells eight times as large, in r²SCAN at the lower cutoff, 61 barriers moved by 0.10 eV (root mean square; 12% of their mean), and most where the defect rearranges the film widely. Nine more had saddles whose filled level lay over r²SCAN's conduction edge or within 0.3 eV of it, and at least four of those ionised. Even with their electrons kept at the defect, the nine fell by 25% on average (17% in HSE06 at those structures), and two by over 75%. At the same structures, 31 r²SCAN barriers differed in VASP by 0.05 eV (root mean square; 6%). Against the RPA at the same structures, 36 barriers of defects with H were on average 12% lower in r²SCAN, and 7 to 8% in HSE06 and DD-PBE0, while HISS's scattered by 12%. For 24 of bare vacancies, the root mean square difference was 5% in HSE06 and DD-PBE0, 10% in r²SCAN and 14% in HISS. ", "lab_check": "We found no measured barrier or rate that is known to be this defect's, so these values are unchecked. Models of films' anneals and transistors' drift that were built on like calculations have missed their tests against measurements.", "cell": {"atoms": "In18 Ga36 Zn18 O99", "side_Å": 12.97, "film's_density_g/cm³": 5.66}, "site": "cell 4, site 90 (GaZn3), an O that was chosen at random, apart from its cell's others", "charges": [{"charge": "+2", "start": {"vacant_O_site_in_the_perfect_film": {"its_metals_(and_how_many_O_each_has)": "Zn at 1.93 Å (4 O), Zn at 1.94 Å (4 O), Zn at 2.01 Å (4 O), Ga at 2.02 Å (5 O)", "Bader_charge_e": -1.3, "electron's_potential_energy_over_the_mean_at_O_eV": 0.42}}, "search": "12 relaxations at neighbouring places, 30 NEBs and 26 saddles, after pooling with another search in this cell", "hops": [{"hop": "the vacancy moves", "saddles_on_the_way": 3, "film's_change": {"furthest_move": "O by 3.15 Å", "move_over_0.5_Å": "3 O, 4 Zn and 2 Ga", "bonds_broken": "2 In–O, 4 Ga–O and 2 Zn–O", "bonds_made": "2 In–O, 2 Ga–O and 3 Zn–O"}, "saddle": {"its_unstable_mode_moves_most": "O", "moving_O's_metals": "Ga at 1.81 Å (4 O), Ga at 1.97 Å (5 O), In at 2.54 Å (6 O)", "atoms_within_3.5_Å_of_the_moving_O_xyz": "O 0.00 0.00 0.00; Ga 0.20 0.48 -1.73; Ga -1.65 -0.41 0.99; O -0.57 0.68 2.30; In 1.59 -1.92 -0.51; O -2.46 -0.91 -0.73; In 0.17 2.38 1.34; O 0.94 -1.02 -2.49; O 1.87 1.40 -1.87; O 2.93 -0.53 0.45; O -1.24 1.01 -2.73; Zn 3.02 1.33 -0.25; Ga 0.65 -0.17 3.36; O 2.13 2.65 0.82", "imaginary_wavenumber_cm⁻¹": 136}, "end": {"metals_about_the_emptied_site": "InGa2"}, "end_over_the_start_eV": {"r²SCAN": -1.24, "HSE06": -1.32, "DD-PBE0": -1.34, "HISS": -1.39}, "barrier_eV": {"r²SCAN": 0.49, "HSE06": 0.48, "DD-PBE0": 0.5, "HISS": 0.52, "HSE06, relaxed": 0.47}, "barrier's_range_across_methods": {"eV": 0.06, "percent_of_their_mean": 11}, "zero-point_change_eV": 0.0, "rates": {"100 °C": {"prefactor_THz": 9.6, "log10_of_the_rate_per_second": {"r²SCAN": 6.3, "HSE06": 6.5, "DD-PBE0": 6.2, "HISS": 5.9, "HSE06, relaxed": 6.7}, "range_in_decades": 0.8}, "250 °C": {"prefactor_THz": 10.0, "log10_of_the_rate_per_second": {"r²SCAN": 8.2, "HSE06": 8.4, "DD-PBE0": 8.2, "HISS": 8.0, "HSE06, relaxed": 8.5}, "range_in_decades": 0.5}, "400 °C": {"prefactor_THz": 10.0, "log10_of_the_rate_per_second": {"r²SCAN": 9.3, "HSE06": 9.4, "DD-PBE0": 9.3, "HISS": 9.1, "HSE06, relaxed": 9.5}, "range_in_decades": 0.4}}, "notes": ["At the end, relaxing in HSE06 led to another structure, with a move of 0.6 Å, so that has no value."]}, {"hop": "the vacancy moves", "saddles_on_the_way": 1, "film's_change": {"furthest_move": "O by 2.17 Å", "move_over_0.5_Å": "3 O, 3 Zn and 2 Ga", "bonds_broken": "1 In–O, 2 Ga–O and 2 Zn–O", "bonds_made": "1 Ga–O and 2 Zn–O"}, "saddle": {"its_unstable_mode_moves_most": "O", "moving_O's_metals": "Ga at 1.83 Å (4 O), Zn at 1.84 Å (3 O), In at 2.33 Å (6 O)", "atoms_within_3.5_Å_of_the_moving_O_xyz": "O 0.00 0.00 0.00; Ga -1.73 0.33 0.49; Zn 1.30 -0.29 -1.27; In 0.16 -1.89 1.36; O 1.94 -1.77 -0.02; O -1.72 -1.01 1.76; Zn 1.62 1.27 1.82; O 1.54 -0.57 2.33; O -1.74 2.05 1.16; O -2.83 0.86 -0.91; Zn -1.14 3.00 -0.42; O 1.97 0.70 -2.68; O -1.09 2.37 -2.22; O -0.94 -3.34 0.26", "imaginary_wavenumber_cm⁻¹": 107}, "end": {"metals_about_the_emptied_site": "InGaZn2"}, "end_over_the_start_eV": {"r²SCAN": -0.01, "HSE06": -0.11, "DD-PBE0": -0.12, "HISS": -0.19, "HSE06, relaxed": -0.11}, "barrier_eV": {"r²SCAN": 0.63, "HSE06": 0.57, "DD-PBE0": 0.57, "HISS": 0.52, "HSE06, relaxed": 0.58}, "barrier's_range_across_methods": {"eV": 0.11, "percent_of_their_mean": 18}, "zero-point_change_eV": 0.02, "rates": {"100 °C": {"prefactor_THz": 1.1, "log10_of_the_rate_per_second": {"r²SCAN": 3.6, "HSE06": 4.3, "DD-PBE0": 4.4, "HISS": 5.0, "HSE06, relaxed": 4.2}, "range_in_decades": 1.4}, "250 °C": {"prefactor_THz": 1.2, "log10_of_the_rate_per_second": {"r²SCAN": 6.1, "HSE06": 6.6, "DD-PBE0": 6.6, "HISS": 7.1, "HSE06, relaxed": 6.5}, "range_in_decades": 1.0}, "400 °C": {"prefactor_THz": 1.3, "log10_of_the_rate_per_second": {"r²SCAN": 7.4, "HSE06": 7.8, "DD-PBE0": 7.9, "HISS": 8.2, "HSE06, relaxed": 7.8}, "range_in_decades": 0.8}}}, {"hop": "the vacancy moves", "saddles_on_the_way": 3, "film's_change": {"furthest_move": "O by 2.31 Å", "move_over_0.5_Å": "3 O, 1 Zn and 1 Ga", "bonds_broken": "4 In–O, 2 Ga–O and 1 Zn–O", "bonds_made": "2 In–O, 2 Ga–O and 2 Zn–O"}, "saddle": {"its_unstable_mode_moves_most": "O", "moving_O's_metals": "Ga at 1.82 Å (4 O), Zn at 2.13 Å (4 O), In at 2.29 Å (6 O)", "atoms_within_3.5_Å_of_the_moving_O_xyz": "O 0.00 0.00 0.00; Ga 1.14 -1.42 -0.05; Zn 1.57 1.09 -0.94; In -2.16 -0.62 -0.46; O -2.36 1.05 0.76; O 2.76 -0.43 -0.30; O -1.45 -2.42 0.40; Ga -1.27 2.51 0.54; In 1.05 0.95 2.54; O 1.13 0.40 -2.74; O 1.01 -2.66 1.27; Ga -0.70 -2.14 2.17; O -0.81 2.79 -1.19; O 1.51 -2.27 -1.66; O -0.04 2.63 1.95; O 0.59 -0.99 3.16; O 1.84 2.85 -0.41; Ga 0.39 -1.43 -3.14", "imaginary_wavenumber_cm⁻¹": 42}, "end": {"metals_about_the_emptied_site": "InGa2"}, "end_over_the_start_eV": {"r²SCAN": 0.66, "HSE06": 0.66, "DD-PBE0": 0.71, "HISS": 0.86, "HSE06, relaxed": 0.65}, "barrier_eV": {"r²SCAN": 0.82, "HSE06": 0.82, "DD-PBE0": 0.88, "HISS": 1.03, "HSE06, relaxed": 0.83}, "barrier's_range_across_methods": {"eV": 0.21, "percent_of_their_mean": 24}, "zero-point_change_eV": -0.06, "rates": {"100 °C": {"prefactor_THz": 7.2, "log10_of_the_rate_per_second": {"r²SCAN": 1.8, "HSE06": 1.7, "DD-PBE0": 1.0, "HISS": -1.1, "HSE06, relaxed": 1.6}, "range_in_decades": 2.9}, "250 °C": {"prefactor_THz": 5.5, "log10_of_the_rate_per_second": {"r²SCAN": 4.8, "HSE06": 4.8, "DD-PBE0": 4.3, "HISS": 2.8, "HSE06, relaxed": 4.7}, "range_in_decades": 2.0}, "400 °C": {"prefactor_THz": 4.9, "log10_of_the_rate_per_second": {"r²SCAN": 6.5, "HSE06": 6.5, "DD-PBE0": 6.1, "HISS": 5.0, "HSE06, relaxed": 6.4}, "range_in_decades": 1.6}}}, {"hop": "the vacancy moves", "saddles_on_the_way": 1, "film's_change": {"furthest_move": "O by 1.68 Å", "move_over_0.5_Å": "8 O, 1 Ga, 3 Zn and 3 In", "bonds_broken": "4 In–O and 4 Ga–O", "bonds_made": "2 In–O, 3 Ga–O and 2 Zn–O"}, "saddle": {"its_unstable_mode_moves_most": "O", "moving_O's_metals": "Zn at 1.81 Å (3 O), In at 2.02 Å (5 O)", "atoms_within_3.5_Å_of_the_moving_O_xyz": "O 0.00 0.00 0.00; Zn -0.53 -1.58 0.72; In -1.16 0.49 -1.59; Zn -2.01 1.53 1.16; O -0.58 2.69 -1.28; O -2.87 0.90 -0.45; O -2.37 -1.37 -1.68; O -2.30 -2.08 1.17; Ga 1.05 3.10 -0.54; O 2.57 2.09 -1.00", "imaginary_wavenumber_cm⁻¹": 129}, "end": {"metals_about_the_emptied_site": "In2Zn"}, "end_over_the_start_eV": {"r²SCAN": 1.35, "HSE06": 1.21, "DD-PBE0": 1.2, "HISS": 1.15, "HSE06, relaxed": 1.2}, "barrier_eV": {"r²SCAN": 1.6, "HSE06": 1.46, "DD-PBE0": 1.46, "HISS": 1.41, "HSE06, relaxed": 1.45}, "barrier's_range_across_methods": {"eV": 0.18, "percent_of_their_mean": 12}, "zero-point_change_eV": 0.03, "rates": {"100 °C": {"prefactor_THz": 1.0, "log10_of_the_rate_per_second": {"r²SCAN": -9.6, "HSE06": -7.7, "DD-PBE0": -7.7, "HISS": -7.1, "HSE06, relaxed": -7.6}, "range_in_decades": 2.5}, "250 °C": {"prefactor_THz": 1.3, "log10_of_the_rate_per_second": {"r²SCAN": -3.3, "HSE06": -2.0, "DD-PBE0": -1.9, "HISS": -1.5, "HSE06, relaxed": -1.9}, "range_in_decades": 1.8}, "400 °C": {"prefactor_THz": 1.4, "log10_of_the_rate_per_second": {"r²SCAN": 0.2, "HSE06": 1.2, "DD-PBE0": 1.2, "HISS": 1.6, "HSE06, relaxed": 1.3}, "range_in_decades": 1.4}}}]}, {"charge": "0", "start": {"vacant_O_site_in_the_perfect_film": {"its_metals_(and_how_many_O_each_has)": "Zn at 1.93 Å (4 O), Zn at 1.94 Å (4 O), Zn at 2.01 Å (4 O), Ga at 2.02 Å (5 O)", "Bader_charge_e": -1.3, "electron's_potential_energy_over_the_mean_at_O_eV": 0.42}, "trapped_electrons": {"of_the_highest_filled_level": "Zn with 3 O has 19% (and gains 0.50 e), Zn with 3 O has 15% (and gains 0.35 e), Zn with 3 O has 14% (and gains 0.32 e)", "closest_of_those_metals": "Zn–Zn at 2.55 Å, against 3.21 in the perfect film"}}, "search": "13 relaxations at neighbouring places, 12 NEBs and 15 saddles", "ionising": "It can give electrons to the conduction band. In r²SCAN the lowest such way found has its top 0.55 eV over the start. That is only an upper bound, and has no rate, since the band lies well over its true edge at this k-point.", "hops": "None with a converged saddle and its electrons trapped all the way was found within about 3.5 eV, which doesn't show that there is none."}], "note_on_the_runs": "A run of rough relaxations has up to four, with the time of all and the steps of the longest.", "run_times": ["rough r²SCAN relaxations of a search, in our DFT code, 7 runs (170 atoms): 36 to 587 s each on 8 vCPUs (AMD EPYC).", "rough r²SCAN bands, with their saddles and descents, in our DFT code, 42 runs (170 atoms): 101 to 1,695 s each on 8 vCPUs (AMD EPYC, Intel Xeon).", "a rough r²SCAN saddle and its descents, in our DFT code, 2 runs (170 atoms): 357 to 632 s each on 4 vCPUs (AMD EPYC).", "r²SCAN saddle search and single point, in our DFT code, 5 runs (170 atoms): 298 to 668 s each on 8 vCPUs (AMD EPYC, AMD EPYC 9755, Intel Xeon).", "single points in HSE06, DD-PBE0, HISS, with the search for lower states, in our DFT code, 4 runs (170 atoms): 38 to 55 s each on one H100.", "HSE06 saddle search and single point, in our DFT code, 2 runs (170 atoms): 28 to 30 s each on one H100.", "r²SCAN relaxation and single point, in our DFT code, 4 runs (170 atoms): 247 to 385 s each on 8 vCPUs (AMD EPYC, AMD EPYC 9755, Intel Xeon).", "HSE06 relaxation and single point, in our DFT code, 2 runs (170 atoms): 22 to 26 s each on one H100.", "the whole cell's rough r²SCAN force constants, by finite differences, in our DFT code, 3 runs (170 atoms): 166 to 215 s each on one H200.", "the whole cell's rough r²SCAN force constants, by finite differences, in our DFT code, 2 runs (170 atoms): 175 to 177 s each on one H100.", "single points in HSE06, DD-PBE0, HISS, with the search for lower states, in our DFT code, 4 runs (170 atoms): 37 to 79 s each on one H200.", "HSE06 saddle search and single point, in our DFT code, 2 runs (170 atoms): 43 to 48 s each on one H200.", "HSE06 relaxation and single point, in our DFT code, 2 runs (170 atoms): 26 to 27 s each on one H200."]}